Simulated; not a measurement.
{"property": "nucleation of a metal on a surface: a small cluster, flat against heaped", "metal": "Ni", "atoms": 5, "substrate": "a free monolayer of MoS₂, with one top S in 16 missing", "series": ["Ni clusters on a free monolayer of MoS₂, with one top S in 16 missing, by the number of atoms", "Clusters of 5 atoms on a free monolayer of MoS₂, with one top S in 16 missing, by the metal", "Clusters of 5 Ni atoms, by the substrate"], "slab": "The sheet has the bulk crystal's lattice, and one atom is held so that it can't drift. Its cell has 47 atoms.", "method": "Plane-wave PAW DFT, with a dipole correction, a 2×2 k-mesh and 0.03 eV of Gaussian smearing, from which the energies are extrapolated to none. r²SCAN+rVV10 (cutoff 510 eV) chose the structures. PBEsol (420 eV) and rev-vdW-DF2 (420 eV) relaxed those again wherever they give a value, with no wider search. All are on r²SCAN+rVV10's lattice. In the DFT code each final energy had a search for lower electronic states with collinear spins, which doesn't try every magnetic order. There is no spin–orbit, zero-point or thermal term, and no vibrations were calculated. The free atom is in each method's lowest state, which needn't be the real atom's.", "search": "The learned potentials PET-MAD-S v1.6.0 and PET-OMat-S v1.0.0 (with D3) and a third one relaxed 470 random, grown and altered starts, and any that split or came within 4.3 Å of its periodic image was dropped. r²SCAN+rVV10 at 450 eV on a 1×1 k-mesh shifted off Γ began to relax 23 of their low structures, and went on with 8, of which 4 had the full settings. A potential also chose some of the relaxations' steps, but every structure here ends on DFT's own forces (at most 0.06 eV/Å, or 0.08 in the other relaxed methods).", "definitions": "A cluster is heaped if an atom sits on top of others, or stands over 1.2 Å above one and clearly further from the slab, so an upright one counts. Any other is called flat, and can be tilted, puckered or even three-dimensional. Either may be a saddle. One under which a bond of the slab has parted counts apart, as reacted. Reactions, alloying and defects weren't searched for. But for their difference, the energies are of the lower of flat and heaped, and a positive binding is a gain.", "known_errors": "This method missed our own marks against measurements. In r²SCAN+rVV10, dimers' binding on metals had a median error of 47% (0.09 eV; always guessing the measured median gives 34%), too strong in 6 of 14, with the right sign in 10 of 11 changes over 0.1 eV. Lone atoms' binding, nearly all on metals, had a median error of 26% (0.53 eV; always guessing the measured median gives 15%), too strong in 21 of 26, with the right sign in 48 of 62 changes over 0.1 eV. Whether the flat cluster of six is the lower gave the observed wetting in 50 of 59 pairs, and wrongly said 'wets' in 9 and 'does not wet' in 0, while guessing that metals alone are wetted gets 50. No nitride, silica or passivated face was among these. A search of twice the effort from another seed, on 25 random pairs of this sort, ended over 0.1 eV lower for 8 of 129 structures and as much higher for 1 (by at most 1.2 eV, or 11% of that one's binding against free atoms). It found 6 forms that the first hadn't, and missed 3. With a denser mesh (and a metal one layer thicker) or a wider sheet, the binding per atom of 12 clusters of four against free atoms moved by at most 0.09 eV (2%). Heaped less flat moved by at most 0.11 eV (10% of its mean size), but for one case whose new search missed the lowest heap, by 2.0 eV.", "doubts": ["The lone adatom sits in the cell's one vacancy, so a binding against lone adatoms or smaller clusters sets one cluster on one vacancy against parts that each have their own. It's far weaker than the binding of an atom that arrives over the perfect sheet, and a negative value doesn't mean that the atoms repel.", "Some of these results are doubtful; see the notes after them."], "energies_eV": {"heaped less flat, for the whole cluster (positive if flat is lower)": {"r²SCAN+rVV10": -0.09, "PBEsol": 0.72, "rev-vdW-DF2": 0.18}, "binding per atom, against lone adatoms": {"r²SCAN+rVV10": -0.55, "PBEsol": -0.41, "rev-vdW-DF2": -0.61}, "binding of the last atom, against a lone adatom": {"r²SCAN+rVV10": -0.78, "PBEsol": -0.64, "rev-vdW-DF2": -0.78}, "energy per atom over the bulk metal": {"r²SCAN+rVV10": 1.2, "PBEsol": 1.0, "rev-vdW-DF2": 1.08}, "binding per atom, against free atoms": {"r²SCAN+rVV10": 3.65, "PBEsol": 4.46, "rev-vdW-DF2": 3.79}, "binding against two clusters, of 3 and 2 atoms": {"r²SCAN+rVV10": -0.59, "PBEsol": -0.65, "rev-vdW-DF2": -0.71}}, "agreement_on_the_sign": {"heaped less flat, for the whole cluster (positive if flat is lower)": "the methods disagree", "binding per atom, against lone adatoms": "all 3 methods agree"}, "reacted_over_the_lowest_intact_in_r²SCAN+rVV10_eV": -0.68, "structures_in_r²SCAN+rVV10": {"surface_cell_ang": [[12.69, 0.0], [-6.35, 10.99]], "flat": {"shape": "planar", "raised_atoms": 0, "distances_between_neighbours_ang": [2.34, 2.34, 2.34, 2.43, 3.1], "each_atom's_nearest_in_the_slab_ang": ["S 2.21, S 2.22", "S 2.08, S 2.12, S 2.14", "S 2.17, S 2.17", "S 2.17, S 2.17", "S 2.07, S 2.11, S 2.12"], "heights_over_the_clean_slab's_highest_atom_but_H_ang": [0.48, 0.99, 0.34, 0.34, 0.97], "largest_move_of_a_slab_atom_but_H_ang": 0.2, "bader_charge_e": 0.96, "atoms'_Hirshfeld_moments_muB": [0.0, 0.0, 0.0, 0.0, 0.0], "moment_of_the_cell_muB": 0.0, "highest_filled_and_lowest_empty_level_on_the_mesh_from_the_vacuum_eV": [-4.67, -4.24], "binding_within_the_cluster_lifted_off_and_frozen_eV": 7.09, "binding_of_that_frozen_cluster_to_the_slab_eV": 11.04, "distance_to_its_periodic_image_ang": 5.3, "atoms_from_its_middle_ang": ["Ni -0.74 0.07 -0.14", "Ni 1.32 -1.12 0.37", "Ni -1.92 2.09 -0.28", "Ni -3.08 0.06 -0.28", "Ni 4.42 -1.10 0.34"], "nearest_slab_atoms_ang": ["S 2.88 -2.11 -0.58", "S 4.45 0.78 -0.61", "S 1.30 0.80 -0.55", "S 6.09 -2.05 -0.58", "S -0.36 -2.08 -0.54", "S -5.11 0.76 -0.61", "S -3.47 -2.05 -0.60", "S -3.53 3.49 -0.62", "S -0.28 3.48 -0.61", "Mo 4.46 -1.10 -2.22", "Mo 1.25 -1.10 -2.21", "Mo -3.56 1.68 -2.23", "Mo -1.88 -1.17 -2.22", "Mo -0.26 1.66 -2.22", "Mo -5.06 -1.09 -2.18", "Mo -1.90 4.37 -2.19"]}, "heaped": {"shape": "three-dimensional", "raised_atoms": 1, "distances_between_neighbours_ang": [2.29, 2.3, 2.31, 2.33, 2.35, 2.36, 3.0, 3.01], "each_atom's_nearest_in_the_slab_ang": ["S 2.18, S 2.25", "S 2.08, S 2.08, S 2.17", "S 2.25, S 2.26, Mo 2.57", "S 4.14", "S 2.18, S 2.26"], "heights_over_the_clean_slab's_highest_atom_but_H_ang": [0.93, 0.98, 0.85, 2.75, 0.9], "largest_move_of_a_slab_atom_but_H_ang": 0.13, "bader_charge_e": 0.95, "atoms'_Hirshfeld_moments_muB": [0.4, 0.0, 0.5, 1.0, 0.4], "moment_of_the_cell_muB": 2.0, "highest_filled_and_lowest_empty_level_on_the_mesh_from_the_vacuum_eV": [-4.56, -4.05], "binding_within_the_cluster_lifted_off_and_frozen_eV": 9.25, "binding_of_that_frozen_cluster_to_the_slab_eV": 8.97, "distance_to_its_periodic_image_ang": 8.9, "atoms_from_its_middle_ang": ["Ni -0.59 -1.03 -0.36", "Ni 2.40 -1.37 -0.30", "Ni -1.75 1.02 -0.43", "Ni -0.65 0.37 1.47", "Ni 0.58 1.01 -0.38"], "nearest_slab_atoms_ang": ["S 2.48 0.45 -1.30", "S 0.87 -2.36 -1.29", "S 4.11 -2.36 -1.21", "S -2.20 -2.28 -1.29", "S -2.18 3.06 -1.30", "S 0.89 3.05 -1.30", "S -3.74 0.37 -1.30", "Mo -2.22 1.28 -2.95", "Mo 2.52 -1.44 -2.89", "Mo -0.65 -1.40 -2.94", "Mo 0.91 1.28 -2.97"]}, "reacted": {"shape": "planar", "distances_between_neighbours_ang": [2.32, 2.35, 2.42, 2.44, 2.62, 2.86, 3.02], "each_atom's_nearest_in_the_slab_ang": ["S 2.19, S 2.23", "S 2.12, S 2.13, S 2.21", "S 2.14, S 2.26", "S 2.13, S 2.18, S 2.26", "S 2.14, S 2.19"], "heights_over_the_clean_slab's_highest_atom_but_H_ang": [0.3, 0.48, 0.4, 0.49, 0.39], "slab_bonds_parted": {"Mo–S": 3}, "largest_move_of_a_slab_atom_but_H_ang": 2.0, "bader_charge_e": 0.92, "atoms'_Hirshfeld_moments_muB": [0.3, 0.0, 0.2, 0.5, 0.1], "moment_of_the_cell_muB": 2.0, "highest_filled_and_lowest_empty_level_on_the_mesh_from_the_vacuum_eV": [-5.17, -4.91], "distance_to_its_periodic_image_ang": 7.4, "atoms_from_its_middle_ang": ["Ni -2.57 -0.85 -0.11", "Ni 1.53 1.26 0.07", "Ni -0.16 -0.74 -0.01", "Ni 2.69 -0.88 0.08", "Ni -1.48 1.20 -0.02"], "nearest_slab_atoms_ang": ["S 1.25 -0.25 1.52", "S 0.01 2.71 -0.28", "S 3.17 -2.95 -0.42", "S -3.08 -2.95 -0.42", "S -3.16 2.57 -0.40", "S 3.26 2.57 -0.38", "S -4.68 -0.18 -0.40", "S 0.04 -2.95 -0.45", "S 4.78 -0.17 -0.39", "Mo 0.04 0.78 -2.01", "Mo -1.49 -2.10 -2.07", "Mo -3.16 0.76 -2.03", "Mo 1.59 -2.07 -2.05", "Mo 3.24 0.75 -2.00", "Mo 1.64 3.46 -1.96", "Mo -1.55 3.48 -1.99", "Mo -4.70 -2.01 -1.97", "Mo 4.78 -2.01 -1.96"]}}, "lone_adatom": {"binding_against_the_free_atom_eV": {"r²SCAN+rVV10": 4.2, "PBEsol": 4.87, "rev-vdW-DF2": 4.41}, "in_r²SCAN+rVV10": {"each_atom's_nearest_in_the_slab_ang": ["Mo 2.48, Mo 2.48, Mo 2.48"], "heights_over_the_clean_slab's_highest_atom_but_H_ang": [0.05], "largest_move_of_a_slab_atom_but_H_ang": 0.07, "bader_charge_e": 0.01, "atoms'_Hirshfeld_moments_muB": [0.0], "moment_of_the_cell_muB": 0.0, "highest_filled_and_lowest_empty_level_on_the_mesh_from_the_vacuum_eV": [-5.84, -4.51]}}, "free_atom's_unpaired_electrons": {"r²SCAN+rVV10": 2.0, "PBEsol": 2.0, "rev-vdW-DF2": 2.0, "HSE06+D3(BJ)": 2.0}, "bulk_metal_cohesive_energy_eV": {"r²SCAN+rVV10": 4.85, "PBEsol": 5.46, "rev-vdW-DF2": 4.88}, "clean_slab_in_r²SCAN+rVV10": {"band_edges_from_the_vacuum_on_a_3x3_mesh_through_Gamma_eV": [-6.02, -4.85]}, "other_runs": "Those of the lone adatom, the clean slab and the other references are in this pair's record of two atoms, and each smaller cluster's in its own.", "notes_on_the_results": {"doubts": ["With 5 Ni a reacted structure lies lower in r²SCAN+rVV10, so the intact ones that the energies use are only metastable.", "The program questioned the state or energy of the free atom in rev-vdW-DF2 (unfinished_search)."]}, "run_times": ["relaxations with a learned potential, and not DFT, 5 runs (52 atoms): 1 to 30 s each on one shared H100.", "search for a cluster's structures on the learned potential PET-MAD-S v1.6.0 (52 atoms): 366 s on 8 vCPUs (AMD EPYC).", "search for a cluster's structures on the learned potential PET-OMat-S v1.0.0 (52 atoms): 232 s on 8 vCPUs (Intel Xeon).", "r²SCAN+rVV10 points of a first look at a cluster, in the DFT code, 10 runs (52 atoms): 105 to 404 s each on 8 vCPUs (AMD EPYC, AMD EPYC 9755, Intel Xeon).", "r²SCAN+rVV10 points of a first look at a cluster (first steps chosen on PET-MAD-S v1.6.0, corrected to them), in the DFT code, 8 runs (52 atoms): 106 to 794 s each on 8 vCPUs (AMD EPYC, AMD EPYC 9755, Intel Xeon).", "r²SCAN+rVV10 points of a first look at a cluster (first steps chosen on PET-OMat-S v1.0.0, corrected to them), in the DFT code, 5 runs (52 atoms): 104 to 341 s each on 8 vCPUs (AMD EPYC, AMD EPYC 9755).", "r²SCAN+rVV10 points that relax a cluster, in the DFT code, 5 runs (52 atoms): 45 to 644 s each on 8 vCPUs (AMD EPYC, AMD EPYC 9755, Intel Xeon).", "r²SCAN+rVV10 points that relax a cluster (first steps chosen on PET-OMat-S v1.0.0, corrected to them), in the DFT code, 2 runs (52 atoms): 55 to 56 s each on 8 vCPUs (AMD EPYC, AMD EPYC 9755).", "r²SCAN+rVV10 points that relax a cluster (first steps chosen on PET-MAD-S v1.6.0, corrected to them), in the DFT code (52 atoms): 239 s on 8 vCPUs (AMD EPYC).", "r²SCAN+rVV10 points that relax a cluster, with the search for lower states, in the DFT code, 3 runs (52 atoms): 409 to 980 s each on 16 vCPUs (AMD EPYC 9755, Intel Xeon 6975P-C).", "r²SCAN+rVV10 points that relax a cluster, with the search for lower states (first steps chosen on PET-OMat-S v1.0.0, corrected to them), in the DFT code (52 atoms): 470 s on 16 vCPUs (Intel Xeon 6975P-C).", "PBEsol points that relax a cluster, with the search for lower states, in the DFT code, 2 runs (52 atoms): 126 to 240 s each on 16 vCPUs (AMD EPYC, Intel Xeon).", "rev-vdW-DF2 points that relax a cluster, with the search for lower states, in the DFT code, 2 runs (52 atoms): 203 to 283 s each on 16 vCPUs (AMD EPYC, Intel Xeon).", "r²SCAN+rVV10 single points of a cluster lifted off its slab, with the search for lower states, in the DFT code, 2 runs (5 atoms): 934 to 1,032 s each on 8 vCPUs (AMD EPYC, Intel Xeon)."]}